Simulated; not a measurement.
{"material": "amorphous Mg₅₅Si₃₆Ti₉ oxide", "family": "silicate, aluminate and oxynitride glasses", "design": {"Al": 0, "Mg": 55, "Sr": 0, "La": 0, "Y": 0, "Sc": 0, "Ta": 0, "Ti": 9, "nitrogen": 0}, "nominal_atomic_percent": {"Mg": 22.45, "Si": 14.69, "Ti": 3.67, "O": 59.18}, "method": "One small cell of this glass, which a learned potential quenched from the melt. r²SCAN in the DFT code relaxed the atoms without spin, in a cell whose volume the potential had set, and HSE06 was run on the result. A gap lies between a cell's highest filled and lowest empty levels at Γ, so tail and defect states count. The formation energy is from the elements' crystals and O₂ and N₂ molecules, with no correction. The quench is many orders of magnitude faster than any real melt's, and the glass has no hydrogen or pores, so a deposited film may be denser or lighter. This composition may crystallise or unmix when it is really melted.", "check_against_measurements": "None of these values has been checked against measurements.", "atoms_in_the_cell": {"Mg": 18, "O": 48, "Si": 12, "Ti": 3}, "shows_crystalline_order": false, "formation_energy_ev_per_atom": -2.949, "r2scan_gap_ev": 2.709, "hse06_gap_ev": 4.01, "relaxation": {"converged": true, "steps": 6, "energy_change_ev": -0.094, "largest_force_left_ev_per_angstrom": 0.03}, "structure_from_the_learned_potential": {"cubic_cell_side_angstrom": 9.987, "positions_angstrom": {"Mg": [[2.312, 1.385, 8.742], [5.81, 8.644, 2.535], [7.189, 8.269, 7.912], [7.356, 4.694, 7.606], [3.764, 8.513, 0.542], [6.114, 1.982, 2.42], [2.442, 5.827, 6.366], [4.841, 2.321, 5.593], [7.291, 7.13, 4.778], [9.848, 5.586, 3.931], [3.399, 3.81, 1.516], [6.727, 1.818, 8.94], [0.262, 3.626, 6.571], [0.263, 2.493, 2.715], [4.854, 5.227, 4.109], [8.495, 7.259, 1.07], [1.963, 4.485, 8.962], [8.014, 3.944, 1.036]], "O": [[5.724, 3.309, 7.71], [8.711, 1.355, 8.746], [1.292, 4.819, 5.085], [1.429, 2.307, 5.236], [3.731, 3.776, 4.861], [5.318, 7.439, 0.939], [0.492, 7.959, 7.588], [3.731, 1.313, 7.037], [6.109, 7.249, 6.638], [9.721, 2.771, 0.915], [5.3, 5.188, 9.48], [1.802, 0.685, 2.35], [3.516, 3.129, 9.516], [9.573, 9.381, 1.895], [4.82, 5.098, 2.139], [8.255, 6.429, 7.873], [1.525, 9.069, 5.015], [3.438, 4.827, 7.672], [8.49, 3.898, 8.978], [0.809, 5.396, 7.577], [0.898, 2.881, 8.461], [5.597, 8.187, 4.381], [1.832, 8.124, 1.133], [7.052, 0.29, 2.541], [8.343, 3.78, 6.06], [6.654, 2.632, 0.719], [7.743, 7.899, 2.851], [4.15, 2.114, 2.225], [1.134, 0.461, 7.242], [4.017, 8.861, 6.596], [3.847, 6.546, 5.274], [3.611, 0.92, 4.428], [8.471, 8.648, 9.486], [6.792, 5.246, 4.526], [1.896, 3.525, 2.887], [8.993, 9.831, 4.375], [7.28, 5.722, 1.119], [8.784, 3.784, 3.443], [8.539, 9.374, 6.908], [9.256, 7.087, 5.087], [0.107, 6.575, 9.786], [0.981, 0.264, 9.853], [6.016, 0.096, 8.045], [0.196, 6.377, 2.246], [6.433, 2.674, 4.38], [4.096, 9.492, 2.167], [2.296, 5.461, 0.668], [3.588, 9.762, 9.09]], "Si": [[2.186, 3.575, 4.467], [4.448, 9.965, 7.75], [1.058, 9.612, 1.325], [3.442, 0.81, 2.805], [8.332, 9.428, 2.981], [4.53, 4.048, 8.573], [9.821, 6.572, 8.147], [5.672, 5.846, 0.961], [4.851, 7.727, 5.727], [9.489, 2.675, 9.306], [7.585, 3.811, 4.607], [1.198, 6.547, 1.038]], "Ti": [[9.804, 8.688, 5.69], [9.589, 9.634, 8.474], [2.208, 0.559, 5.789]]}}, "structure_relaxed_by_dft": {"cubic_cell_side_angstrom": 9.987, "positions_angstrom": {"Mg": [[2.319, 1.376, 8.757], [5.81, 8.644, 2.526], [7.173, 8.243, 7.897], [7.381, 4.682, 7.617], [3.771, 8.508, 0.535], [6.12, 1.978, 2.397], [2.448, 5.812, 6.388], [4.838, 2.275, 5.517], [7.267, 7.136, 4.784], [9.859, 5.584, 3.949], [3.406, 3.81, 1.527], [6.717, 1.796, 8.977], [0.258, 3.622, 6.577], [0.255, 2.518, 2.705], [4.838, 5.24, 4.116], [8.496, 7.248, 1.095], [1.978, 4.468, 8.954], [8.016, 3.945, 1.02]], "O": [[5.762, 3.314, 7.77], [8.704, 1.378, 8.75], [1.292, 4.803, 5.108], [1.412, 2.306, 5.24], [3.73, 3.766, 4.855], [5.33, 7.443, 0.938], [0.502, 7.974, 7.596], [3.768, 1.33, 7.035], [6.087, 7.262, 6.622], [9.735, 2.775, 0.906], [5.289, 5.195, 9.504], [1.798, 0.682, 2.348], [3.52, 3.135, 9.532], [9.565, 9.348, 1.884], [4.815, 5.101, 2.149], [8.264, 6.441, 7.863], [1.535, 9.078, 5.028], [3.461, 4.819, 7.677], [8.534, 3.929, 8.99], [0.815, 5.407, 7.598], [0.913, 2.867, 8.451], [5.582, 8.178, 4.363], [1.843, 8.118, 1.145], [7.057, 0.283, 2.521], [8.349, 3.797, 6.045], [6.679, 2.629, 0.725], [7.739, 7.883, 2.863], [4.152, 2.114, 2.203], [1.151, 0.481, 7.231], [4.001, 8.885, 6.564], [3.824, 6.552, 5.284], [3.617, 0.922, 4.412], [8.438, 8.665, 9.473], [6.785, 5.247, 4.522], [1.89, 3.541, 2.897], [8.986, 9.816, 4.369], [7.277, 5.719, 1.138], [8.785, 3.798, 3.439], [8.536, 9.368, 6.906], [9.252, 7.102, 5.106], [0.08, 6.603, 9.803], [0.973, 0.245, 9.845], [6.008, 0.069, 8.073], [0.191, 6.37, 2.257], [6.444, 2.668, 4.349], [4.105, 9.497, 2.153], [2.289, 5.464, 0.655], [3.57, 9.746, 9.066]], "Si": [[2.183, 3.567, 4.477], [4.446, 9.968, 7.737], [1.055, 9.604, 1.327], [3.443, 0.812, 2.795], [8.323, 9.405, 2.973], [4.548, 4.047, 8.595], [9.828, 6.589, 8.154], [5.672, 5.849, 0.975], [4.833, 7.736, 5.712], [9.505, 2.685, 9.298], [7.581, 3.813, 4.596], [1.188, 6.548, 1.038]], "Ti": [[9.802, 8.703, 5.679], [9.534, 9.644, 8.466], [2.217, 0.55, 5.802]]}}, "run_times": ["a learned potential's quench at 7 K/ps in LAMMPS, 4 melts to a run, 4 runs (399 to 402 atoms): 4,140 to 4,355 s each on 4 vCPUs (AMD EPYC).", "a learned potential's quench of 6 small cells in LAMMPS (81 atoms): 371 s on 4 vCPUs (AMD EPYC).", "r²SCAN relaxation, 6 runs (78 to 81 atoms): 35 to 51 s each on 16 vCPUs (Intel Xeon).", "r²SCAN single point, 6 runs (78 to 81 atoms): 6 to 14 s each on 16 vCPUs (Intel Xeon).", "HSE06 single point, 6 runs (78 to 81 atoms): 21 to 29 s each on 16 vCPUs (Intel Xeon)."]}